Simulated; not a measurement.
{"material": "Pm-3m Sc₃InN(110) on Immm Rb₂PtS₂(011)", "family": "metals on semiconductors and insulators", "design": {"substrate": "Rb2PtS2", "film": "Sc3InN", "fit": 1}, "method": "One abrupt interface between two stoichiometric slabs in vacuum, at 0 K, with the film strained to the substrate. Each crystal was relaxed beforehand in r²SCAN+rVV10 in VASP. The learned potential PET-MAD ranked its faces and endings, and with D3 chose the arrangement, and but for a ferromagnet set the film's thinning and inner displacements and each slab's far face, which DFT holds as they are. r²SCAN+rVV10 in our DFT code (PAW, 480 eV, dipole correction) relaxed up to 6 Å on each side of the interface, and the same atoms of each slab alone, for up to three pairs of endings. The values are those of the pair with the highest work of separation less what its two cuts cost in the potential. Band edges are those of the unstrained bulk crystals in HSE06, plus any spin–orbit shift from r²SCAN in VASP, lined up by the atoms' potentials in each slab's middle, and followed to the interface along any field there.", "check_against_measurements": {"summary": "The barriers were compared with published measurements on 249 pairs, whatever face was measured and with a pair's two barriers related by its measured gap, and were 0.45 eV off for electrons and 0.53 for holes (root mean square), with the largest misses on wide gaps. Their differences between two substrates under one metal beat predicting none, though for electrons only narrowly without the gaps of over 5 eV, but those between two metals on one substrate didn't: they were 0.44 eV off against 0.38, though 70% of those measured at 0.2 eV or more had the right sign. The works were compared with those of 62 pairs, mostly from liquid drops on ceramics or glass and then raised by 28% (the median by which the solid metals' calculated surface energies exceed their liquids' measured surface tensions), and were 0.76 J/m² too high on average, most of all on nitrides, SiC and diamond, and their differences were worse than predicting none (1.04 against 0.54 J/m²). The dipole is unchecked. Where two metals' barriers were calculated to differ by 0.65 eV or more, the measured difference was typically a third of that, so a ranking of metals is the calculation's, and may not hold in real contacts. The 25 electron barriers that were calculated at 0.6 eV or less, with 1.5 eV or more for holes, were 0.5 eV too low on average. About a fifth of the library was added after this comparison: most of its magnets, ordered alloys and semimetals, every crystal of over 24 atoms, and those with Pr, Nd or a noble gas. Eleven electron barriers with those metals, seven of them Cr's, were then 0.77 eV off, or 0.43 without Cr on BN, which was 2.2 eV too low. Three more were stopped unfinished.", "properties": {"electron barrier": {"bar": "missed, with an error in a change of substrate of 0.63 eV, against a bar of 0.40 and 1.31 for predicting no change", "least_change_taken_as_resolved": "0.65 eV"}, "hole barrier": {"bar": "missed, with an error in a change of substrate of 0.80 eV, against a bar of 0.40 and 1.71 for predicting no change", "least_change_taken_as_resolved": "0.8 eV"}}, "failed": {"a barrier's change between two metals on one substrate": "an error of 0.44 eV, against a bar of 0.40 and 0.38 for predicting no change", "work of separation": "an error in a change of 1.04 J/m², against a bar of 0.45 and 0.54 for predicting no change"}}, "warnings": ["Nothing tests whether the two crystals would react, or whether this interface could be grown. Other faces, endings or oxygen contents can give very different values."], "substrate": {"formula": "Rb2PtS2", "space_group": "Immm", "lattice_lengths_A": [3.641, 7.262, 9.792], "face": "(011)", "cells_in_the_ending": 1, "outer_planes_before_relaxing": "Rb, S at 0.6 Å, Pt at 1.8 Å", "hse06_gap_eV": 2.41, "spin_orbit_coupling_included": true, "bare_ionisation_energy_eV": 3.26, "bare_electron_affinity_eV": 0.85}, "film": {"formula": "Sc3InN", "space_group": "Pm-3m", "lattice_lengths_A": [4.453, 4.453, 4.453], "face": "(110)", "cells_in_the_ending": 1, "outer_planes_before_relaxing": "Sc, ScInN at 1.6 Å", "bare_work_function_eV": 2.78}, "fit": "4 cells of Sc₃InN(110) on 5 of Rb₂PtS₂(011), with [1-1-2] along [51-1], in 111.0 Å² and 180 atoms; the film is strained by +2.2% and −3.2% in the plane and +0.2% along its normal", "values": {"electron_barrier_eV": 0.63, "hole_barrier_eV": 1.78, "work_of_separation_J_per_m2": 1.28, "shortest_distance_across_A": 2.48, "interface_dipole_eV": 1.3}, "standard_errors": {}, "definitions": {"electron_barrier_eV": "The substrate's conduction edge less the Fermi level.", "hole_barrier_eV": "The Fermi level less the substrate's valence edge.", "work_of_separation_J_per_m2": "The energy to part the interface into two relaxed slabs, with the film still strained.", "shortest_distance_across_A": "The shortest distance between an atom of the substrate and one of the film.", "interface_dipole_eV": "How far joining raises the film's levels against the substrate's, from where a common vacuum level puts them."}, "search": ["the learned potential PET-MAD, with D3's dispersion, relaxed 32 placings, and has a work of separation of 1.43 J/m² for this one", "Rb₂PtS₂ ends, before relaxing and in one cell of its face, in Rb, S at 0.6 Å, Pt at 1.8 Å", "Sc₃InN ends, before relaxing and in one cell of its face, in Sc, ScInN at 1.6 Å"], "other_endings": [], "bonding": "shortest distance across 2.48 Å (Sc–S, the film's atom first); contacts within 1.17 times their covalent radii and 0.7 Å of both atoms' shortest: Sc–S 8.1 per nm² at 2.48–2.82 Å, Sc–Pt 1.8 per nm² at 2.65–3.15 Å, In–Rb 3.6 per nm² at 3.57–3.79 Å, Sc–Rb 1.8 per nm² at 3.70–3.82 Å", "structure": {"cell_A": [[-9.104, -6.095, 0.0], [9.104, -6.095, 0.0], [0.0, 0.0, 48.0]], "symbols": "Rb S Pt S Rb Rb S Pt S Rb Rb S Pt S Rb Rb S Pt S Rb Rb S Pt S Rb Rb S Pt S Rb Rb S Pt S Rb Rb S Pt S Rb Rb S Pt S Rb Rb S Pt S Rb Rb S Pt S Rb Rb S Pt S Rb Rb S Pt S Rb Rb S Pt S Rb Rb S Pt S Rb Rb S Pt S Rb Rb S Pt S Rb Rb S Pt S Rb Rb S Pt S Rb Rb S Pt S Rb Sc Sc In N Sc Sc Sc In N Sc Sc Sc In N Sc Sc Sc In N Sc Sc Sc In N Sc Sc Sc In N Sc Sc Sc In N Sc Sc Sc In N Sc Sc Sc In N Sc Sc Sc In N Sc Sc Sc In N Sc Sc Sc In N Sc Sc Sc In N Sc Sc Sc In N Sc Sc Sc In N Sc Sc Sc In N Sc", "substrate_atoms": 100, "positions_from_the_learned_potential_A": [[-5.46, -4.43, 6.73], [5.46, -7.81, 7.24], [3.64, -6.91, 8.47], [-5.47, -5.97, 9.68], [-3.65, -3.21, 10.3], [3.64, -6.23, 12.5], [3.64, -9.56, 13.07], [-3.64, -2.56, 14.3], [3.64, -7.74, 15.52], [-5.46, -4.98, 16.1], [5.46, -8.0, 18.33], [-3.64, -5.24, 18.9], [-5.46, -4.33, 20.13], [-3.64, -3.42, 21.36], [3.64, -6.75, 21.93], [-5.49, -3.73, 24.06], [5.31, -7.02, 24.76], [-3.64, -6.13, 26.22], [-5.62, -5.25, 27.19], [-3.75, -2.66, 27.5], [-1.82, -4.43, 6.73], [-0.01, -1.71, 7.24], [7.28, -6.91, 8.47], [-1.83, -5.97, 9.68], [-0.0, -3.21, 10.3], [7.28, -6.23, 12.5], [-1.82, -3.47, 13.07], [-0.0, -2.56, 14.3], [-1.82, -1.65, 15.52], [-1.82, -4.98, 16.1], [-0.0, -1.9, 18.33], [0.0, -5.24, 18.9], [-1.82, -4.33, 20.13], [0.0, -3.42, 21.36], [7.28, -6.75, 21.93], [-1.85, -3.69, 24.07], [-0.0, -1.07, 24.64], [-0.0, -6.05, 26.44], [-1.99, -5.23, 27.76], [0.0, -2.72, 27.57], [1.82, -4.43, 6.73], [-5.47, -7.81, 7.24], [-7.29, -6.91, 8.47], [1.81, -5.97, 9.68], [3.64, -3.21, 10.3], [-7.28, -6.23, 12.5], [1.82, -3.47, 13.07], [3.64, -2.56, 14.3], [1.82, -1.65, 15.52], [1.82, -4.98, 16.1], [-5.46, -8.0, 18.33], [3.64, -5.24, 18.9], [1.82, -4.33, 20.13], [3.64, -3.42, 21.36], [-7.28, -6.75, 21.93], [1.86, -3.7, 24.07], [-5.32, -7.03, 24.76], [3.64, -6.13, 26.23], [1.99, -5.23, 27.77], [3.77, -2.67, 27.51], [-0.0, -10.52, 6.73], [1.82, -7.81, 7.24], [-0.01, -6.91, 8.47], [-0.01, -12.07, 9.68], [1.82, -9.31, 10.3], [-0.0, -6.23, 12.5], [-0.0, -9.56, 13.07], [1.82, -8.65, 14.3], [-0.0, -7.74, 15.52], [-0.0, -11.08, 16.1], [1.82, -8.0, 18.33], [-7.28, -5.24, 18.9], [-0.0, -10.42, 20.13], [1.82, -9.51, 21.36], [-0.0, -6.75, 21.93], [0.0, -9.81, 24.02], [1.74, -6.83, 24.99], [-7.28, -6.25, 25.87], [-0.0, -11.4, 26.98], [1.74, -8.8, 27.45], [5.46, -4.43, 6.73], [-1.83, -7.81, 7.24], [-3.65, -6.91, 8.47], [5.46, -5.97, 9.68], [-1.82, -9.31, 10.3], [-3.64, -6.23, 12.5], [-3.64, -9.56, 13.07], [-1.82, -8.65, 14.3], [-3.64, -7.74, 15.52], [5.46, -4.98, 16.1], [-1.82, -8.0, 18.33], [7.28, -5.24, 18.9], [5.46, -4.33, 20.13], [-1.82, -9.51, 21.36], [-3.64, -6.75, 21.93], [5.49, -3.73, 24.05], [-1.74, -6.83, 24.98], [7.27, -6.26, 25.87], [5.61, -5.25, 27.19], [-1.75, -8.8, 27.44], [-4.55, -3.23, 41.27], [2.27, -7.5, 40.11], [2.28, -10.55, 39.92], [4.55, -7.71, 40.02], [-4.55, -5.98, 38.62], [4.55, -9.04, 38.32], [-6.83, -4.58, 36.86], [2.28, -7.59, 36.88], [-4.55, -4.58, 36.87], [-4.55, -3.06, 35.31], [-4.55, -6.11, 35.31], [2.28, -7.63, 33.77], [2.29, -10.64, 33.75], [4.56, -7.62, 33.75], [-4.51, -6.02, 32.25], [4.6, -9.03, 32.0], [2.34, -10.6, 30.63], [2.29, -7.56, 30.79], [-4.5, -4.62, 30.61], [-4.38, -6.1, 29.18], [-0.0, -9.33, 41.27], [-2.28, -7.5, 40.11], [-2.28, -10.55, 39.92], [-0.0, -7.71, 40.02], [0.0, -12.07, 38.62], [-0.0, -9.04, 38.32], [6.83, -4.58, 36.86], [-2.28, -7.59, 36.88], [-0.0, -10.67, 36.87], [0.0, -9.16, 35.31], [0.0, -0.01, 35.31], [-2.28, -7.63, 33.77], [-2.29, -10.64, 33.75], [-0.0, -7.62, 33.76], [-0.0, -12.09, 32.3], [0.0, -9.01, 31.99], [-2.35, -10.6, 30.62], [-2.29, -7.56, 30.79], [-0.0, -10.7, 30.65], [0.0, -0.04, 29.33], [-0.0, -3.23, 41.27], [6.83, -7.5, 40.11], [-2.28, -4.45, 39.92], [-0.0, -1.61, 40.02], [0.0, -5.98, 38.62], [-0.0, -2.95, 38.32], [-2.28, -4.58, 36.86], [6.83, -7.59, 36.88], [-0.0, -4.58, 36.87], [0.0, -3.06, 35.31], [0.0, -6.11, 35.31], [6.83, -7.61, 33.74], [-2.27, -4.54, 33.74], [-0.0, -1.52, 33.74], [-0.0, -6.01, 32.26], [0.0, -2.92, 31.98], [-2.22, -4.47, 30.48], [6.82, -7.5, 30.65], [-0.0, -4.62, 30.61], [0.0, -6.2, 29.24], [4.55, -3.23, 41.27], [-6.83, -7.5, 40.11], [2.28, -4.45, 39.92], [-4.56, -7.71, 40.02], [4.55, -5.98, 38.62], [-4.55, -9.04, 38.32], [2.28, -4.58, 36.86], [-6.83, -7.59, 36.88], [4.55, -4.58, 36.87], [4.55, -3.06, 35.31], [4.55, -6.11, 35.31], [-6.83, -7.61, 33.74], [2.27, -4.54, 33.74], [-4.56, -7.62, 33.75], [4.51, -6.02, 32.25], [-4.59, -9.03, 32.0], [2.22, -4.47, 30.48], [-6.81, -7.5, 30.64], [4.49, -4.62, 30.61], [4.37, -6.11, 29.19]], "relaxed_positions_A": [[-5.46, -4.43, 6.73], [5.46, -7.81, 7.24], [3.64, -6.91, 8.47], [-5.47, -5.97, 9.68], [-3.65, -3.21, 10.3], [3.64, -6.23, 12.5], [3.64, -9.56, 13.07], [-3.64, -2.56, 14.3], [3.64, -7.74, 15.52], [-5.46, -4.98, 16.1], [5.46, -8.0, 18.33], [-3.64, -5.24, 18.9], [-5.46, -4.33, 20.13], [-3.64, -3.42, 21.36], [3.64, -6.75, 21.93], [-5.54, -3.7, 24.14], [5.31, -7.04, 24.71], [-3.75, -6.1, 26.12], [-5.67, -5.25, 27.24], [-3.77, -2.64, 27.52], [-1.82, -4.43, 6.73], [-0.01, -1.71, 7.24], [7.28, -6.91, 8.47], [-1.83, -5.97, 9.68], [-0.0, -3.21, 10.3], [7.28, -6.23, 12.5], [-1.82, -3.47, 13.07], [0.0, -2.56, 14.3], [-1.82, -1.65, 15.52], [-1.82, -4.98, 16.1], [0.0, -1.9, 18.33], [0.0, -5.24, 18.9], [-1.82, -4.33, 20.13], [0.0, -3.42, 21.36], [7.28, -6.75, 21.93], [-1.86, -3.81, 24.17], [-0.02, -1.06, 24.6], [-0.25, -6.08, 26.51], [-2.04, -5.24, 27.82], [0.12, -2.82, 27.56], [1.82, -4.43, 6.73], [-5.47, -7.81, 7.24], [-7.29, -6.91, 8.47], [1.81, -5.97, 9.68], [3.64, -3.21, 10.3], [-7.28, -6.23, 12.5], [1.82, -3.47, 13.07], [3.64, -2.56, 14.3], [1.82, -1.65, 15.52], [1.82, -4.98, 16.1], [-5.46, -8.0, 18.33], [3.64, -5.24, 18.9], [1.82, -4.33, 20.13], [3.64, -3.42, 21.36], [-7.28, -6.75, 21.93], [1.83, -3.71, 24.13], [-5.49, -7.0, 24.68], [3.63, -6.08, 26.23], [2.41, -5.16, 28.15], [3.84, -2.58, 27.46], [-0.0, -10.52, 6.73], [1.82, -7.81, 7.24], [-0.01, -6.91, 8.47], [-0.01, -12.07, 9.68], [1.82, -9.31, 10.3], [0.0, -6.23, 12.5], [0.0, -9.56, 13.07], [1.82, -8.65, 14.3], [0.0, -7.74, 15.52], [0.0, -11.08, 16.1], [1.82, -8.0, 18.33], [-7.28, -5.24, 18.9], [0.0, -10.42, 20.13], [1.82, -9.51, 21.36], [0.0, -6.75, 21.93], [-0.06, -9.72, 24.11], [1.57, -6.75, 25.17], [-7.37, -6.23, 25.89], [-0.07, -11.38, 27.03], [1.7, -8.74, 27.54], [5.46, -4.43, 6.73], [-1.83, -7.81, 7.24], [-3.65, -6.91, 8.47], [5.46, -5.97, 9.68], [-1.82, -9.31, 10.3], [-3.64, -6.23, 12.5], [-3.64, -9.56, 13.07], [-1.82, -8.65, 14.3], [-3.64, -7.74, 15.52], [5.46, -4.98, 16.1], [-1.82, -8.0, 18.33], [7.28, -5.24, 18.9], [5.46, -4.33, 20.13], [-1.82, -9.51, 21.36], [-3.64, -6.75, 21.93], [5.42, -3.76, 24.08], [-2.07, -7.04, 24.67], [7.28, -6.26, 25.85], [5.65, -5.27, 27.19], [-1.79, -8.71, 27.37], [-4.42, -3.18, 41.34], [2.41, -7.45, 40.18], [2.41, -10.5, 39.99], [4.68, -7.66, 40.09], [-4.42, -5.93, 38.69], [4.68, -8.99, 38.39], [-6.7, -4.53, 36.93], [2.41, -7.54, 36.95], [-4.42, -4.53, 36.94], [-4.42, -3.01, 35.38], [-4.42, -6.06, 35.38], [2.41, -7.58, 33.82], [2.42, -10.61, 33.81], [4.69, -7.58, 33.81], [-4.38, -5.98, 32.28], [4.73, -9.01, 32.06], [2.46, -10.56, 30.67], [2.42, -7.54, 30.82], [-4.38, -4.58, 30.62], [-4.35, -6.08, 29.22], [0.13, -9.28, 41.34], [-2.15, -7.45, 40.18], [-2.14, -10.5, 39.99], [0.13, -7.66, 40.09], [0.13, -12.03, 38.69], [0.13, -8.99, 38.39], [6.96, -4.53, 36.93], [-2.14, -7.54, 36.95], [0.13, -10.62, 36.94], [0.13, -9.11, 35.38], [0.13, 0.03, 35.38], [-2.14, -7.58, 33.81], [-2.15, -10.6, 33.82], [0.13, -7.57, 33.81], [0.13, -12.07, 32.34], [0.13, -9.0, 32.08], [-2.17, -10.56, 30.69], [-2.14, -7.53, 30.77], [0.14, -10.66, 30.7], [0.12, -0.01, 29.36], [0.13, -3.18, 41.34], [6.96, -7.45, 40.18], [-2.14, -4.4, 39.99], [0.13, -1.56, 40.09], [0.13, -5.93, 38.69], [0.13, -2.9, 38.39], [-2.14, -4.53, 36.93], [6.96, -7.54, 36.95], [0.13, -4.53, 36.94], [0.13, -3.01, 35.38], [0.13, -6.06, 35.38], [6.96, -7.58, 33.81], [-2.13, -4.5, 33.79], [0.13, -1.48, 33.81], [0.13, -5.99, 32.25], [0.12, -2.91, 32.08], [-2.09, -4.44, 30.45], [6.96, -7.49, 30.71], [0.14, -4.56, 30.64], [0.21, -6.05, 29.13], [4.68, -3.18, 41.34], [-6.7, -7.45, 40.18], [2.41, -4.4, 39.99], [-4.43, -7.66, 40.09], [4.69, -5.93, 38.69], [-4.42, -8.99, 38.39], [2.41, -4.53, 36.93], [-6.7, -7.54, 36.95], [4.68, -4.53, 36.94], [4.69, -3.01, 35.38], [4.69, -6.06, 35.38], [-6.69, -7.57, 33.8], [2.39, -4.5, 33.81], [-4.42, -7.56, 33.81], [4.65, -5.99, 32.32], [-4.43, -8.99, 32.09], [2.4, -4.4, 30.57], [-6.69, -7.48, 30.72], [4.68, -4.57, 30.72], [4.6, -6.06, 29.29]], "largest_force_eV_per_A": 0.057}, "notes_on_the_results": {"known_limit": "The crystals have begun to react or mix, which the values include, where atoms have lost at least half of their shortest bonds to their own crystal and are bonded to the other: 1 S of Rb₂PtS₂ (from Pt to Sc). Against measurements of liquid metals on crystals with a gap, this method's works of separation did worse than predicting no change. They are those of ideal, clean faces, and can be many times the measured ones, above all on diamond, SiC and nitrides. Our DFT code often warns that a k-mesh, which is shifted off Γ, lacks the crystal's symmetry. For 107 bulk crystals with that warning, the HSE06 gaps were within 0.1 eV of VASP's. Its effect on the slabs is untested."}, "run_times": ["structure search with the learned potential PET-MAD and D3 (180 atoms): 338 s on 16 vCPUs (AMD EPYC).", "r²SCAN+rVV10 potentials and edges of a bulk crystal in our DFT code (5 atoms): 21 s on 16 vCPUs (Intel Xeon).", "HSE06 band edges of a bulk crystal in our DFT code (5 atoms): 13 s on 16 vCPUs (AMD EPYC).", "r²SCAN+rVV10 relaxation of a slab in our DFT code, 3 runs (80 to 180 atoms): 58 to 946 s each on 16 vCPUs (AMD EPYC).", "r²SCAN+rVV10 single point of a slab in our DFT code (180 atoms): 448 s on 60 vCPUs (AMD EPYC).", "r²SCAN+rVV10 single point of a slab in our DFT code, 2 runs (80 to 100 atoms): 51 to 469 s each on 16 vCPUs (AMD EPYC, Intel Xeon)."]}